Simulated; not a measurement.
{"property": "segregation of a dopant, solute or vacancy to a planar fault", "host": "AlN", "host_structure": "zinc-blende", "fault": "intrinsic stacking fault on (1 1 1)", "guest": "Sb on a site of N, neutral", "series": ["Guests on sites of N at the intrinsic stacking fault on (1 1 1) in zinc-blende AlN"], "definition": "A segregation energy is that of the cell with the guest at a site, less that with it at the reference, 12.9 Å from the fault's middle. A negative one means that the fault binds the guest. The record is for this charge alone, which needn't be the stable one.", "method": "r²SCAN in VASP 6.6.1, with plane waves and PAW, in a fixed periodic cell of 264 sites, in which the faults lie 28 Å apart and the guest 10.7 Å from its images. The learned potential PET-MAD, which knows no charge, relaxed 24 starts, with the guest or its neighbours pushed off each site. r²SCAN relaxed every atom, from each ideal site and from a form off it, shaken and without symmetry. It took the PAW files N, Al and Sb_GW, and our own optimiser moved the atoms. Any Bader charges are critic2's, on VASP's grid, and any moments are within the PAW spheres. The plane waves had a cutoff of 500 eV, with Gaussian smearing of 0.01 eV, and energies are taken to zero width. The k-mesh was 2×2×1, shifted off Γ. Each final structure was run with and without spin, unless it had closed shells and a gap of over 0.4 eV, and the lower state kept. HSE06 and PBEsol repeated the main sites as single points on r²SCAN's structures, at 500 and 500 eV. The structures were scaled by 1.002 for PBEsol, which brings the pure host to that functional's own volume. HSE06 began from r²SCAN's spin, at the one k-point (¼, ¼, ¼) and with a coarser grid for the orbitals, and its energies add r²SCAN's change from those to its own mesh and grid. There is no spin–orbit coupling, and no vibration or temperature. Neighbours are listed out to 2.31 Å, or to 1.22 times the nearest one's distance if that is more. The clean fault's and the perfect crystal's values are from smaller cells, with their own meshes and cutoffs.", "known_errors": "No segregation energy has been checked against a measurement. Wider or longer cells moved ten guests' energies by 0.003 eV (3%) on average, and at most by 0.019. A search with about three times the starts, and harder shakes, changed one of 32 cases drawn at random by over 0.01 eV: an interstitial H, by 0.08. None of those guests had a lone pair. Any checks and tests that are quoted were made in another program, our DFT code, on like cells. On 33 cases in semiconductors, the two programs' segregation energies differed on average by 0.005 eV (2%) in r²SCAN and 0.004 (2%) in HSE06, and at most by 0.04 of 1.5 eV.", "segregation_energy_on_the_site_nearest_the_fault's_middle_eV": {"r2SCAN": 0.352, "HSE06": 0.363, "PBEsol": 0.321}, "agreement": "The methods agree on the sign. They span 0.042, or 12% of their mean size.", "lowest_site_near_the_fault": {"height_ang": 4.71, "segregation_energy_eV": {"r2SCAN": -0.142, "HSE06": -0.139, "PBEsol": -0.137}}, "sites": [{"height_ang": -0.31, "segregation_energy_eV": {"r2SCAN": 0.352, "HSE06": 0.363, "PBEsol": 0.321}, "r2SCAN": {"without_the_guest": {"stacking": "hexagonal", "neighbours_ang": "4 Al at 1.886"}, "neighbours_ang": "4 Al at 2.352", "move_off_the_site_ang": 0.03, "bader_charge_e": -2.1, "gap_on_a_mesh_that_misses_the_band_edges_eV": 2.59}}, {"height_ang": 2.19, "segregation_energy_eV": {"r2SCAN": 0.112, "HSE06": 0.116, "PBEsol": 0.093}, "r2SCAN": {"without_the_guest": {"stacking": "hexagonal", "neighbours_ang": "4 Al at 1.887"}, "neighbours_ang": "3 Al at 2.350, 1 Al at 2.386", "move_off_the_site_ang": 0.06, "bader_charge_e": -2.1, "gap_on_a_mesh_that_misses_the_band_edges_eV": 2.39}}, {"height_ang": -2.82, "segregation_energy_eV": {"r2SCAN": 0.107}, "r2SCAN": {"without_the_guest": {"stacking": "cubic", "neighbours_ang": "4 Al at 1.891"}, "neighbours_ang": "4 Al at 2.351", "move_off_the_site_ang": 0.05, "bader_charge_e": -2.1, "gap_on_a_mesh_that_misses_the_band_edges_eV": 2.66}}, {"height_ang": 4.71, "segregation_energy_eV": {"r2SCAN": -0.142, "HSE06": -0.139, "PBEsol": -0.137}, "r2SCAN": {"without_the_guest": {"stacking": "cubic", "neighbours_ang": "3 Al at 1.890, 1 Al at 1.895"}, "neighbours_ang": "3 Al at 2.353, 1 Al at 2.385", "move_off_the_site_ang": 0.1, "bader_charge_e": -2.1, "gap_on_a_mesh_that_misses_the_band_edges_eV": 2.32}}, {"height_ang": 12.27, "segregation_energy_eV": {"r2SCAN": 0.009}, "r2SCAN": {"without_the_guest": {"stacking": "cubic", "neighbours_ang": "4 Al at 1.891"}, "neighbours_ang": "3 Al at 2.345, 1 Al at 2.356", "move_off_the_site_ang": 0.02, "bader_charge_e": -2.1, "gap_on_a_mesh_that_misses_the_band_edges_eV": 2.38}}, {"height_ang": -12.9, "role": "the reference", "stands_at_eV": 0.0, "r2SCAN": {"without_the_guest": {"stacking": "cubic", "neighbours_ang": "4 Al at 1.891"}, "neighbours_ang": "3 Al at 2.346, 1 Al at 2.356", "move_off_the_site_ang": 0.02, "bader_charge_e": -2.1, "gap_on_a_mesh_that_misses_the_band_edges_eV": 2.4}}], "change_in_the_fault's_energy_for_each_percent_of_those_sites_mJ_per_m2": {"about": "It's an estimate for dilute guests spread at random, with no segregation. One part sums the energies on the 4 atomic planes of N nearest the fault, and is uncertain by about 0.7, from the reference alone. The other is from the fault's own stress, as each per cent changes the lattice by +0.4%, taken as alike along all axes.", "r2SCAN": 0.3, "its_parts": {"from_the_sites": 8.3, "from_the_lattice": -8.0}}, "relaxation_volume_at_the_reference_from_the_cell's_pressure_r2SCAN_ang3": 25.0, "clean_fault_r2SCAN": {"energy_mJ_per_m2": -166, "expansion_along_the_normal_ang": -0.045, "volume_for_each_site_ang3": 10.4}, "perfect_crystal_r2SCAN": {"space_group": "F-43m (216)", "unstrained_cell_to_which_the_indices_refer": {"a_ang": 4.368, "b_ang": 4.368, "c_ang": 4.368, "alpha": 90.0, "beta": 90.0, "gamma": 90.0}, "bulk_modulus_at_fixed_shape_and_sites_GPa": 212, "unstrained_gap_on_its_own_denser_mesh_eV": 3.94}, "structures_r2SCAN": {"about": "The atoms are those nearest the guest, in Å from it, with z along the fault's normal.", "cell_ang": [[9.265, -5.349, 0.0], [0.0, 10.698, 0.0], [0.0, 0.0, 27.693]], "at_a_height_of_-0.31_ang": ["Sb 0.000 0.000 0.000", "Al 1.906 1.100 0.825", "Al 0.000 -2.201 0.825", "Al -1.906 1.100 0.825", "Al 0.000 0.000 -2.353", "Al 0.000 -0.001 3.114", "N 1.633 2.770 0.036", "N -3.215 0.029 0.036", "N -1.633 2.770 0.036", "N 3.215 0.029 0.036", "N -1.583 -2.799 0.036", "N 1.582 -2.799 0.036", "N 1.610 0.929 -2.645", "N 0.000 -1.859 -2.645", "N -1.610 0.929 -2.645", "N 1.622 0.936 2.661", "N -1.623 0.936 2.661", "N 0.000 -1.874 2.661"], "at_the_reference": ["Sb 0.000 0.000 0.000", "Al 1.907 -1.101 0.807", "Al -1.907 -1.101 0.807", "Al -0.001 2.203 0.807", "Al -0.001 -0.001 -2.356", "N 1.597 2.795 0.021", "N 3.219 -0.014 0.020", "N 1.621 -2.781 0.021", "N -1.622 -2.781 0.020", "N -3.220 -0.014 0.020", "N -1.598 2.795 0.020", "N 1.609 0.929 -2.644", "N -0.001 -1.860 -2.644", "N -1.611 0.929 -2.644", "N -1.622 -0.937 2.666", "N 1.623 -0.937 2.666", "N 0.001 1.874 2.666"]}, "run_times": ["r²SCAN relaxation of the perfect crystal, in VASP (2 atoms): 113 s on 16 vCPUs (Intel Xeon).", "r²SCAN relaxation of a fault, with single points of it and of the perfect crystal, in VASP (22 atoms): 637 s on 32 vCPUs (AMD EPYC).", "a search of a guest's sites and forms on the learned potential PET-MAD (264 atoms): 337 s on 16 vCPUs (AMD EPYC).", "r²SCAN runs of the wide cell without a guest, in VASP, 2 runs (264 atoms): 1,077 to 8,122 s each on 32 vCPUs (AMD EPYC, Intel Xeon).", "r²SCAN relaxation and single point of a guest at one site, in VASP, 12 runs (264 atoms): 3,633 to 10,459 s each on 32 vCPUs (AMD EPYC, Intel Xeon).", "HSE06 single points on r²SCAN's structures, in VASP, 4 runs (264 atoms): 3,544 to 4,945 s each on 32 vCPUs (AMD EPYC).", "PBEsol search for the perfect crystal's volume, in VASP (2 atoms): 26 s on 16 vCPUs (AMD EPYC).", "PBEsol single points on r²SCAN's structures, in VASP, 4 runs (264 atoms): 308 to 617 s each on 32 vCPUs (AMD EPYC, Intel Xeon)."]}